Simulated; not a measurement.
{"series": "In at the grain boundaries of Rh (fcc)", "what_changes": "the boundary", "about": "These values are gathered from the members' own records, and the series may have further members that aren't given here. A pair of members is compared in the methods that have both. The methods disagree on it if two put it in opposite orders, each by more than any stated margin, and it's otherwise too close to tell if one is within that margin. Signs are counted likewise. A percentage is null where the mean size is within the margin. Agreement between methods doesn't show that they're right.", "quantities": [{"quantity": "segregation energy, in eV: the guest's lowest form at the boundary less its lowest in the bulk, so negative where it's bound", "methods_and_checks": ["r²SCAN relaxations, from a learned potential's search, with the other methods as single points on those structures, scaled to their own lattices. They're at 0 K, with one guest in a small periodic cell. In our tests on 14 cases in metals, twice the area moved the lowest segregation energy by 0.04 eV on average (6% of the mean size, and at most 0.20 eV), and the change in the work of separation by 0.05 eV on average (5% of the mean size, and at most 0.39 eV). Harder searches on other potentials found a form over 0.05 eV lower, in the bulk or at the boundary, in none of 40 random cases, and on the faces in 1 of 40. This sort missed its lab check, of segregation energies in metals. Differences between guests' enthalpies in one metal were off by 0.43 eV, or 139% of their measured size. The median of three of our higher-energy boundaries stood for a polycrystal. Ours is the lowest site's energy at 0 K, while a measurement is made hot, and averages over many sites."], "members": [{"member": "Σ11 (113)[1-10] symmetric tilt boundary", "r²SCAN": -0.35, "PBEsol": -0.38, "RPBE": -0.34}, {"member": "Σ3 (112)[1-10] symmetric tilt boundary", "r²SCAN": -0.36, "PBEsol": -0.42, "RPBE": -0.37}, {"member": "Σ5 (001) twist boundary", "r²SCAN": -0.66, "PBEsol": -0.72, "RPBE": -0.64}, {"member": "Σ5 (210)[001] symmetric tilt boundary", "r²SCAN": -0.76, "PBEsol": -0.84, "RPBE": -0.76}, {"member": "Σ5 (310)[001] symmetric tilt boundary", "r²SCAN": -0.69, "PBEsol": -0.77, "RPBE": -0.68}], "agreement": {"margin": 0.05, "all methods": {"on_each_member's_sign": {"agree": 5, "disagree": 0}, "on_each_pair's_order": {"agree": 8, "disagree": 0, "too_close_to_tell": 2}}, "PBEsol against r²SCAN": {"on_each_member's_sign": {"agree": 5, "disagree": 0}, "on_each_pair's_order": {"agree": 8, "disagree": 0, "too_close_to_tell": 2}, "mean_difference": -0.062, "mean_absolute_difference_as_percent_of_the_mean_size": 11.0, "mean_absolute_difference_in_changes_between_members_as_percent_of_their_mean_size": 10.4}, "RPBE against r²SCAN": {"on_each_member's_sign": {"agree": 5, "disagree": 0}, "on_each_pair's_order": {"agree": 8, "disagree": 0, "too_close_to_tell": 2}, "mean_difference": 0.006, "mean_absolute_difference_as_percent_of_the_mean_size": 1.8, "mean_absolute_difference_in_changes_between_members_as_percent_of_their_mean_size": 6.1}}}, {"quantity": "change in the ideal work of separation, in eV for each guest, when the boundary is parted into two free faces, with the guest in its lowest form on or just under either face", "methods_and_checks": ["r²SCAN relaxations, from a learned potential's search, with the other methods as single points on those structures, scaled to their own lattices. They're at 0 K, with one guest in a small periodic cell. In our tests on 14 cases in metals, twice the area moved the lowest segregation energy by 0.04 eV on average (6% of the mean size, and at most 0.20 eV), and the change in the work of separation by 0.05 eV on average (5% of the mean size, and at most 0.39 eV). Harder searches on other potentials found a form over 0.05 eV lower, in the bulk or at the boundary, in none of 40 random cases, and on the faces in 1 of 40. This sort passed its lab check, of the sign of a guest's effect on cohesion in metals. Most of those measurements are loose, and the size of the change is unchecked."], "members": [{"member": "Σ11 (113)[1-10] symmetric tilt boundary", "r²SCAN": -1.15, "PBEsol": -1.3, "RPBE": -1.08}, {"member": "Σ3 (112)[1-10] symmetric tilt boundary", "r²SCAN": -1.21, "PBEsol": -1.34, "RPBE": -1.12}, {"member": "Σ5 (001) twist boundary", "r²SCAN": -0.79, "PBEsol": -0.86, "RPBE": -0.7}, {"member": "Σ5 (210)[001] symmetric tilt boundary", "note": "In r²SCAN, on the faces, the cell without the guest is magnetic, which may be an artefact.", "r²SCAN": -0.95, "PBEsol": -1.08, "RPBE": -0.85}, {"member": "Σ5 (310)[001] symmetric tilt boundary", "r²SCAN": -1.03, "PBEsol": -1.13, "RPBE": -0.92}], "agreement": {"margin": 0.05, "all methods": {"on_each_member's_sign": {"agree": 5, "disagree": 0}, "on_each_pair's_order": {"agree": 8, "disagree": 0, "too_close_to_tell": 2}}, "PBEsol against r²SCAN": {"on_each_member's_sign": {"agree": 5, "disagree": 0}, "on_each_pair's_order": {"agree": 8, "disagree": 0, "too_close_to_tell": 2}, "mean_difference": -0.116, "mean_absolute_difference_as_percent_of_the_mean_size": 11.3, "mean_absolute_difference_in_changes_between_members_as_percent_of_their_mean_size": 18.3}, "RPBE against r²SCAN": {"on_each_member's_sign": {"agree": 5, "disagree": 0}, "on_each_pair's_order": {"agree": 9, "disagree": 0, "too_close_to_tell": 1}, "mean_difference": 0.092, "mean_absolute_difference_as_percent_of_the_mean_size": 9.0, "mean_absolute_difference_in_changes_between_members_as_percent_of_their_mean_size": 8.7}}}]}